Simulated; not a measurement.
{"property": "local vibrational modes of a defect", "host": "β-Ga₂O₃", "formula": "Ga2O3", "defect": "Cl on a site of O", "symbol": "Cl_O", "charge": "+1", "space_group_of_the_host": "C2/m", "series": ["Local modes of an atom on a site of O in β-Ga₂O₃", "Local modes of Cl_O in β-Ga₂O₃, by charge", "Local modes of Cl_O(+1) across hosts"], "method": "Every value is calculated by DFT, and not measured, in the plane-wave PAW program VASP 6.6.1, and is in the meta-GGA r²SCAN unless it's under another method's name. The cell has 80 sites, on the lattice of r²SCAN in our DFT code, with one mean-value k-point, a cutoff of 500 eV and the PAW files Cl_GW, Ga_d_GW and O_GW_new. Its charge has a uniform background, and its forces no correction for that. Each run began with a rough one in PBEsol, from neutral atoms, whose mismatch in charge can set off a BRMIX warning there. The form and spin that it starts from were the lowest at this charge in HSE06, in a search of many sites, shapes and spins in our DFT code, on an earlier build, in which this charge is stable for some Fermi levels. That leaves out states whose carrier spreads into the host's bands. Such a search misses a lower form in about 4% of cases. r²SCAN relaxed that start, and moved the light atom (Cl#1) by ±0.02 Å along three axes. The other force constants began as the perfect supercell's in r²SCAN, with guessed springs for new bonds. Those that a local mode needs were then calculated, by further moves along it, until at least 95% of it lay along calculated moves. That analysis is by our own code. To compare methods, the screened hybrid HSE06 and the GGAs PBEsol and RPBE were each set to relax the defect in that cell, and to move one light atom there along its stiffest axis. All keep that one lattice. Each method's own would change its values. There is no dispersion term, spin–orbit coupling, temperature or zero-point expansion of the lattice.", "lab_check": "For modes of heavier atoms, r²SCAN passed a check against 45 measured lines in semiconductors, with none in an oxide. It found no mode for one. Its harmonic values of the rest were 2.0% off on average and 9% at worst, and its changes between defects in one host were 8% off, with the right sign in 269 of the 270 that were over 3%. HSE06 was about 2% off, and PBEsol and RPBE 3 to 4% too low. Over both H and heavier atoms, 45 isotope shifts were 4.6% off. Most of the measured lines were read in abstracts, reviews and tables, and no mode in a gap of the host's bands was among them.", "known_error": "In 95 defects in oxides, nitrides and other crystals with wide gaps, a cell of about twice this size changed local modes by 0.5% on average and 2.6% at most, but for one that relaxed otherwise. A 2×2×2 k-mesh changed those of about 120 defects by 0.2% on average and 3% at most. Harder PAW files at 950 eV changed 115 defects' modes by 0.5% on average and 7% at most. Moving every atom changed three defects' by at most 0.2%. A mode near a band's edge can count as local in one cell and not in another, and one can be missed if it's weakly localised, above all in a gap, or if it lies mostly on a displaced neighbour. Under 1,000 cm⁻¹ HSE06's values, which come from its forces, are now and then rough. ", "definitions": "A local mode here lies outside the perfect crystal's phonon bands (over 1% above their top, or in a gap and 2.5% clear of them), and has at least 30% of its kinetic energy on the light atoms and their neighbours. The defect's other atoms may have modes of their own, which are given apart, and only where they were calculated and lie over 2% above the bands. The point group is that of the atoms within about 3 Å of the defect, to 0.05 Å. Modes that it makes degenerate are given as one, at their mean, since the cell's shape and its k-points can split them, and can lower the point group too. Wavenumbers are harmonic unless they're called anharmonic, and are for each element's commonest isotope. Whether a mode shows in infrared absorption or Raman scattering isn't calculated. A light atom's force constants and own wavenumbers are with every other atom held, along its three principal axes, and aren't lines of a spectrum. Its quartiles are those of the wavenumbers among which its kinetic energy along that axis is shared once all atoms move. Inside the host's bands these are rough, since they rest mostly on the perfect crystal's force constants, and are no sharp lines. A small v is a vacancy.", "structure_in_r²SCAN": {"shape": "One Cl lies 0.38 Å from a 3-fold site of O, with 3 Ga at 2.28 to 2.39 Å and 5 O at 2.84 to 2.88 Å.", "point_group": "Cs", "atoms_Å": {"Cl#1": "0.000 0.000 0.000", "Ga#2": "-0.975 -0.003 -2.061", "Ga#3": "-0.712 1.666 1.548", "Ga#4": "-0.705 -1.670 1.554", "O#5": "2.170 -1.525 -1.016", "O#6": "2.172 1.525 -1.015"}, "largest_force_left_eV/Å": 0.007}, "electrons_in_r²SCAN": {"net_spin_μB": 0, "least_gap_within_one_spin_at_the_k_point_eV": 4.0, "energies_of_other_net_spins_above_it_unrelaxed_eV": {"2 μB": 3.98}}, "top_of_the_host's_phonon_bands_in_r²SCAN": "809 cm⁻¹, from the force constants of a perfect cell of 170 sites. Those lack the long-range field of the longest longitudinal optical waves, which may lie higher, or in a gap. Without that field a gap among the optical bands can also close, and a mode in it then isn't listed.", "local_modes": "In r²SCAN none was found about Cl#1, whose motion is shared among the host's own modes, or only weakly localised.", "light_atoms_in_r²SCAN": [{"atom": "Cl#1", "neighbours_Å": {"Ga#2": 2.28, "Ga#3": 2.383, "Ga#4": 2.388, "O#5": 2.84, "O#6": 2.841}, "principal_axes": [{"axis": "0.15 0.00 0.99", "force_constant_eV/Å²": 15.2, "own_wavenumber_cm⁻¹": 344, "quartiles_cm⁻¹": [320, 340, 350]}, {"axis": "-0.03 1.00 0.00", "force_constant_eV/Å²": 8.69, "own_wavenumber_cm⁻¹": 260, "quartiles_cm⁻¹": [240, 250, 270]}, {"axis": "0.99 0.03 -0.15", "force_constant_eV/Å²": 7.23, "own_wavenumber_cm⁻¹": 237, "quartiles_cm⁻¹": [180, 230, 270]}]}], "own_wavenumber_of_Cl#1_along_its_stiffest_axis": {"by_method_cm⁻¹": {"r²SCAN": 344, "HSE06": 340, "PBEsol": 330, "RPBE": 335}, "methods'_range_as_%_of_their_mean": 4.1}, "bonds_by_method_Å": {"Cl#1–Ga#2": {"r²SCAN": 2.28, "HSE06": 2.278, "PBEsol": 2.287, "RPBE": 2.311}}, "host_crystal": {"primitive_cell_Å": ["0.0000 3.0398 0.0000", "-1.3888 0.0000 5.6410", "6.1283 -1.5199 0.0022"], "supercell_matrices": {"80 sites": [[-1, 1, -1], [2, 0, -1], [-3, -1, -1]]}}, "run_times": ["r²SCAN relaxation, force constants and local modes, in VASP, in the small cell (80 atoms): 2,459 s on 16 vCPUs (AMD EPYC).", "HSE06 relaxation and displacements, in VASP, in the small cell (80 atoms): 2,557 s on 32 vCPUs (AMD EPYC).", "PBEsol relaxation and displacements, in VASP, in the small cell (80 atoms): 573 s on 16 vCPUs (AMD EPYC).", "RPBE relaxation and displacements, in VASP, in the small cell (80 atoms): 709 s on 16 vCPUs (AMD EPYC).", "r²SCAN single point at another spin, in VASP, in the small cell (80 atoms): 229 s on 16 vCPUs (AMD EPYC)."]}